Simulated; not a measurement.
{"material": "Pna2₁ MgSiN₂(010) on I4₁/a CaMoO₄(001)", "family": "junctions of semiconductors and insulators", "design": {"substrate": "CaMoO4", "film": "MgSiN2", "fit": 1}, "method": "One abrupt interface between two stoichiometric slabs in vacuum, at 0 K, with the film strained to the substrate. Indices are on the axes of each space group's standard setting. Each crystal was relaxed beforehand in r²SCAN+rVV10 in VASP. The learned potential PET-MAD ranked its faces and endings, and with D3 chose the arrangement, and but for magnetic metals and some other magnets set the film's thinning and inner displacements and each slab's far face, which DFT holds as they are. r²SCAN+rVV10 in our DFT code (PAW, 480 eV, dipole correction) relaxed up to 6 Å on each side of the interface, and the same atoms of each slab alone, for up to three pairs of endings. The values are those of the pair with the highest work of separation less the cost of its two cuts, which is the potential's less what the bare slabs gain in DFT. Band edges are those of the unstrained bulk crystals in HSE06, plus any spin–orbit shift from r²SCAN in VASP, lined up by the atoms' potentials in each slab's middle, and followed to the interface along any field there.", "check_against_measurements": {"summary": "The valence offsets were compared with published measurements on 103 pairs, whatever face was measured, and the conduction offsets on 40, many of them derived from measured gaps. They were 0.91 and 0.93 eV off (root mean square). Half of the valence offsets were within 0.38 eV, but 19 missed by over 1 eV, and the worst by 3.9 eV. Sorted afterwards, those with a face that is said to be made neutral by a partly filled plane, or with a warning of a field, did no better than predicting no change, and those with a gap of over 6 eV were about 1.2 eV off. The work and the dipole are unchecked. About a fifth of the library was added after this comparison: most of its magnets, ordered alloys and semimetals, every crystal of over 24 atoms, and those with Pr, Nd or a noble gas.", "properties": {"valence offset": {"bar": "missed, with a mean error in a change of 0.92 eV, against a bar of 0.35 and 1.76 for predicting no change", "least_change_taken_as_resolved": "0.95 eV"}, "conduction offset": {"bar": "missed, with a mean error in a change of 0.70 eV, against a bar of 0.35 and 1.42 for predicting no change", "least_change_taken_as_resolved": "0.95 eV"}}}, "known_limit": "Our DFT code often warns that a k-mesh, which is shifted off Γ, lacks the crystal's symmetry. For 107 bulk crystals with that warning, the HSE06 gaps were within 0.1 eV of VASP's. Its effect on the slabs is untested.", "warnings": ["Nothing tests how far the two crystals would react in time, or whether this interface could be grown. Other faces, endings or oxygen contents can give very different values."], "substrate": {"formula": "CaMoO4", "space_group": "I4_1/a", "lattice_lengths_A": [5.209, 5.209, 11.305], "face": "(001)", "cells_in_the_ending": 1, "outer_planes_before_relaxing": "O₂, CaMo at 1.0 Å, O₂ at 1.9 Å, O₂ at 2.8 Å", "on_the_relaxed_bare_face": "each element's outermost atom lies at a depth of 0.0 Å for O, 1.0 Å for Mo and 1.0 Å for Ca", "hse06_gap_eV": 4.82, "r2scan_rvv10_gap_without_spin_orbit_coupling_eV": 3.75, "spin_orbit_coupling_included": true, "bare_ionisation_energy_eV": 8.49, "bare_electron_affinity_eV": 3.67}, "film": {"formula": "MgSiN2", "space_group": "Pna2_1", "lattice_lengths_A": [5.261, 6.445, 4.974], "face": "(010)", "cells_in_the_ending": 1, "outer_planes_before_relaxing": "MgSiN, N at 0.4 Å, MgSiN at 1.7 Å, N at 2.0 Å", "on_the_relaxed_bare_face": "each element's outermost atom lies at a depth of 0.0 Å for N, 0.1 Å for Mg and 0.4 Å for Si", "note": "The lattice lengths are the unstrained crystal's, and the bare levels the strained film's.", "hse06_gap_eV": 5.59, "r2scan_rvv10_gap_without_spin_orbit_coupling_eV": 4.77, "spin_orbit_coupling_included": false, "bare_ionisation_energy_eV": 6.59, "bare_electron_affinity_eV": 1.0}, "fit": "1 cell of MgSiN₂(010) on 1 of CaMoO₄(001), with [001] along [100], in 27.1 Å² and 90 atoms; the film is strained by +4.7% and −1.0% in the plane and −1.0% along its normal", "values": {"valence_offset_eV": 1.26, "conduction_offset_eV": 2.03, "work_of_separation_J_per_m2": 2.21, "shortest_distance_across_A": 1.68, "interface_dipole_eV": -0.63, "alignment": "staggered (type II), with the lower conduction edge in CaMoO₄ and the higher valence edge in MgSiN₂"}, "standard_errors": {}, "definitions": {"valence_offset_eV": "The film's valence edge less the substrate's.", "conduction_offset_eV": "The film's conduction edge less the substrate's.", "work_of_separation_J_per_m2": "The energy to part the interface into two relaxed slabs, with the film still strained.", "shortest_distance_across_A": "The shortest distance between an atom of the substrate and one of the film.", "interface_dipole_eV": "How far joining raises the film's levels against the substrate's, from where a common vacuum level puts them."}, "search": ["the learned potential PET-MAD, with D3's dispersion, relaxed 64 placings of 2 pairs of endings, and has a work of separation of 2.21 J/m² for this one", "CaMoO₄ ends, before relaxing and in one cell of its face, in O₂, CaMo at 1.0 Å, O₂ at 1.9 Å, O₂ at 2.8 Å", "MgSiN₂ ends, before relaxing and in one cell of its face, in MgSiN, N at 0.4 Å, MgSiN at 1.7 Å, N at 2.0 Å"], "other_endings": ["in the same DFT with MgSiN₂ ending in another arrangement of the same planes, which ranks 0.10 J/m² behind: valence offset +1.42 eV, conduction offset +2.19 eV, dipole −0.43 eV and work of separation 2.02 J/m², with a bare ionisation energy of 6.64 eV for MgSiN₂ and Si–O nearest across (its joined cell's furthest atom, of O, moved 0.96 Å)"], "bonding": "shortest distance across 1.68 Å (Si–O, the film's atom first); contacts within 1.17 times their covalent radii and 0.7 Å of both atoms' shortest: Si–O 3.7 per nm² at 1.68 Å, Mg–O 3.7 per nm² at 1.94 Å, N–Mo 3.7 per nm² at 2.04 Å, N–Ca 3.7 per nm² at 2.65 Å", "structure": {"cell_A": [[5.209, 0.0, 0.0], [0.0, 5.209, 0.0], [0.0, 0.0, 51.2]], "symbols": "O O Ca Mo O O O O Ca Mo O O O O Ca Mo O O O O Ca Mo O O O O Ca Mo O O O O Ca Mo O O O O Ca Mo O O N Mg Si N N Si Mg N N Mg Si N N Si Mg N N Mg Si N N Si Mg N N Mg Si N N Si Mg N N Mg Si N N Si Mg N N Mg Si N N Si Mg N", "substrate_atoms": 42, "positions_from_the_learned_potential_A": [[0.88, 4.06, 6.65], [4.33, 1.16, 6.65], [2.6, 2.6, 7.68], [5.21, 0.0, 7.63], [3.92, 4.32, 8.53], [1.28, 0.89, 8.53], [1.26, 3.45, 9.47], [3.96, 1.76, 9.47], [2.6, 0.0, 10.4], [5.21, 2.6, 10.41], [4.41, 3.85, 11.38], [0.8, 1.36, 11.38], [3.4, 1.34, 12.29], [1.81, 3.87, 12.29], [0.0, 0.0, 13.26], [2.6, 2.6, 13.26], [1.34, 1.81, 14.22], [3.87, 3.4, 14.22], [3.87, 0.8, 15.11], [1.34, 4.41, 15.11], [0.0, 2.6, 16.08], [2.6, 0.0, 16.08], [1.81, 1.26, 17.05], [3.4, 3.95, 17.05], [0.8, 3.95, 17.94], [4.41, 1.26, 17.94], [2.6, 2.6, 18.91], [0.0, 0.0, 18.91], [3.95, 4.41, 19.88], [1.26, 0.8, 19.88], [1.28, 3.41, 20.79], [3.91, 1.81, 20.83], [2.6, 5.18, 21.74], [0.0, 2.61, 21.73], [4.41, 3.87, 22.69], [0.78, 1.31, 22.65], [3.35, 1.42, 23.95], [1.77, 3.81, 23.7], [0.1, 0.0, 24.44], [2.58, 2.7, 24.88], [0.68, 2.23, 25.4], [3.64, 4.02, 25.48], [0.1, 2.44, 44.55], [0.94, 4.24, 44.4], [3.76, 2.69, 44.11], [2.98, 4.18, 44.18], [3.01, 1.59, 43.02], [3.51, 5.14, 42.83], [0.91, 1.71, 42.84], [0.06, 5.03, 42.63], [2.67, 4.54, 41.4], [3.47, 2.62, 41.2], [0.9, 4.41, 41.22], [0.43, 2.73, 41.03], [0.42, 0.13, 39.82], [0.9, 1.8, 39.62], [3.48, 0.01, 39.62], [2.66, 1.91, 39.43], [0.06, 2.41, 38.22], [0.87, 4.33, 38.04], [3.51, 2.54, 38.03], [3.03, 4.21, 37.84], [3.03, 1.61, 36.62], [3.51, 5.14, 36.43], [0.87, 1.72, 36.42], [0.06, 5.02, 36.24], [2.66, 4.52, 35.03], [3.48, 2.61, 34.84], [0.9, 4.41, 34.84], [0.42, 2.74, 34.65], [0.42, 0.13, 33.43], [0.9, 1.8, 33.24], [3.48, 0.01, 33.23], [2.66, 1.91, 33.05], [0.06, 2.41, 31.84], [0.87, 4.32, 31.66], [3.51, 2.54, 31.65], [3.03, 4.21, 31.48], [3.03, 1.61, 30.24], [3.5, 5.14, 30.07], [0.87, 1.72, 30.04], [0.05, 5.01, 29.88], [2.65, 4.51, 28.69], [3.52, 2.64, 28.47], [0.89, 4.41, 28.45], [0.41, 2.74, 28.26], [0.41, 0.15, 27.09], [1.0, 1.74, 26.97], [3.53, 0.04, 26.98], [2.7, 1.87, 26.76]], "relaxed_positions_A": [[0.88, 4.06, 6.65], [4.33, 1.16, 6.65], [2.6, 2.6, 7.68], [5.21, 0.0, 7.63], [3.92, 4.32, 8.53], [1.28, 0.89, 8.53], [1.26, 3.45, 9.47], [3.96, 1.76, 9.47], [2.6, 0.0, 10.4], [5.21, 2.6, 10.41], [4.41, 3.85, 11.38], [0.8, 1.36, 11.38], [3.4, 1.34, 12.29], [1.81, 3.87, 12.29], [0.0, 0.0, 13.26], [2.6, 2.6, 13.26], [1.34, 1.81, 14.22], [3.87, 3.4, 14.22], [3.87, 0.8, 15.11], [1.34, 4.41, 15.11], [0.0, 2.6, 16.08], [2.6, 0.0, 16.08], [1.81, 1.26, 17.05], [3.4, 3.95, 17.05], [0.8, 3.95, 17.94], [4.41, 1.26, 17.94], [2.6, 2.6, 18.91], [0.0, 0.0, 18.91], [3.95, 4.41, 19.88], [1.26, 0.8, 19.88], [1.28, 3.41, 20.76], [3.92, 1.81, 20.8], [2.6, 5.18, 21.76], [0.01, 2.6, 21.72], [4.41, 3.86, 22.67], [0.77, 1.28, 22.63], [3.35, 1.39, 23.92], [1.74, 3.76, 23.65], [0.1, -0.02, 24.43], [2.59, 2.69, 24.84], [0.68, 2.25, 25.36], [3.62, 4.03, 25.43], [0.08, 2.46, 44.54], [0.92, 4.26, 44.39], [3.74, 2.7, 44.09], [2.96, 4.2, 44.17], [2.99, 1.61, 43.0], [3.49, 5.15, 42.82], [0.89, 1.72, 42.83], [0.04, 5.04, 42.62], [2.65, 4.55, 41.39], [3.45, 2.63, 41.18], [0.88, 4.42, 41.21], [0.41, 2.74, 41.02], [0.41, 0.14, 39.8], [0.88, 1.82, 39.61], [3.46, 0.02, 39.61], [2.64, 1.93, 39.42], [0.04, 2.43, 38.21], [0.85, 4.34, 38.03], [3.49, 2.55, 38.02], [3.01, 4.23, 37.83], [3.02, 1.62, 36.61], [3.49, 5.15, 36.42], [0.85, 1.74, 36.41], [0.04, 5.03, 36.23], [2.64, 4.53, 35.02], [3.46, 2.63, 34.83], [0.88, 4.42, 34.83], [0.4, 2.75, 34.63], [0.4, 0.15, 33.42], [0.88, 1.82, 33.23], [3.46, 0.02, 33.22], [2.64, 1.93, 33.04], [0.04, 2.43, 31.82], [0.85, 4.34, 31.64], [3.49, 2.55, 31.64], [3.01, 4.22, 31.45], [3.01, 1.62, 30.22], [3.48, 5.15, 30.05], [0.85, 1.73, 30.02], [0.03, 5.03, 29.85], [2.63, 4.52, 28.65], [3.5, 2.65, 28.44], [0.88, 4.42, 28.42], [0.39, 2.75, 28.23], [0.4, 0.15, 27.05], [0.97, 1.75, 26.94], [3.51, 0.04, 26.94], [2.68, 1.88, 26.72]], "largest_force_eV_per_A": 0.044}, "run_times": ["structure search with the learned potential PET-MAD and D3 (90 atoms): 298 s on 16 vCPUs (AMD EPYC).", "r²SCAN+rVV10 potentials and edges of a bulk crystal in our DFT code, 2 runs (12 to 16 atoms): 6 s each on 16 vCPUs (AMD EPYC).", "HSE06 band edges of a bulk crystal in our DFT code, 2 runs (12 to 16 atoms): 10 to 16 s each on 16 vCPUs (AMD EPYC).", "r²SCAN+rVV10 relaxation of a slab in our DFT code, 5 runs (42 to 90 atoms): 63 to 395 s each on 16 vCPUs (AMD EPYC, Intel Xeon).", "r²SCAN+rVV10 single point of a slab in our DFT code, 5 runs (42 to 90 atoms): 23 to 181 s each on 16 vCPUs (AMD EPYC, Intel Xeon)."]}